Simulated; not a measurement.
{"title": "He dissolved in Pd₂Si, between its sites and at its vacancies", "series": ["He in silicides, at vacancies", "He in silicides, between the sites", "Light impurities in Pd₂Si, at Pd vacancies", "Light impurities in Pd₂Si, at Si vacancies", "Light impurities in Pd₂Si, between the sites"], "method": "Plane-wave PAW DFT in VASP 6.6.1, in a neutral periodic cell of the ideal crystal, of fixed size, with no spin–orbit coupling. The supercells have no spin, though PBEsol tested the guest's main structures for a moment. The learned potentials PET-MAD-S 1.6 and PET-OMAD-S 1.0 proposed structures and shaped the optimiser's steps, and give none of the values. r²SCAN relaxed them with quicker settings: a coarse 2×2×2 k-mesh, a smearing of 0.2 eV, a cutoff of 400 eV, and softer PAW datasets, some with fewer semicore shells. Those also gave the guest's force constants, by central differences with the host held still. Its final energies are single points at 500 eV, with the recommended or harder datasets, on a 5×5×4 mesh in the coarse mesh's density (Harris's energy), extrapolated from a smearing of 0.1 eV to none. For those each structure was given any symmetry that it had within 0.1 Å, and stretched to those datasets' lattice, which was relaxed at 800 eV. r²SCAN+rVV10, PBEsol and RPBE gave single points at those structures on the coarse mesh, stretched to each one's own lattice (for r²SCAN+rVV10 only to first order, by the pressure), and take r²SCAN's correction for the mesh and its force constants. Each relaxed its own gases and elements.", "search": "Each potential relaxed the guest from starts all over the crystal and within 2.8 Å of each vacancy, and shook the lowest forms. Forms with a neighbour of another element in the vacancy, and the guest at that neighbour's site, were also sought. r²SCAN screened the unlike low ones by single points, and relaxed the likeliest. A lower form can be missed, and the guest meets no other defect or guest. Twenty random cases were searched again, harder and from another seed but with the same potentials. They gave no lower interstitial, and one trap that was 0.04 eV lower. ", "definitions": "A solution energy is that of putting one guest atom in the crystal, in the lowest form found, and is positive where that costs energy. It's static unless it has the zero-point energies, of the guest and the gas alone. At a vacancy the guest may take the empty site or lie beside it, and the removed atom joins its own pure element (face-centred cubic Pd; diamond-cubic Si), so those energies are lower in a crystal that is poor in that element, and the sites are not for one equilibrium. A binding energy is that gained when an interstitial guest meets a vacancy that is already there. A solubility is the guests per host atom in equilibrium with 1 bar of each named gas, for an ideal gas and guests that don't meet. Above about −2 it only says how far the guest's activity must fall for the solution to be dilute, and any compound that the guest forms with the host would cap it. Values at a temperature count the guest's own harmonic vibrations and its equivalent places, but not the host's vibrations, expansion, melting or changes of phase, which can be worth a decade or two. A relaxation volume is the defect's swelling of the crystal at a fixed shape: the rise in the cell's pressure times its volume, over the bulk modulus for an even scaling of the perfect crystal. A free crystal's can differ much where the crystal is anisotropic or its atoms shift under pressure, and a small one even in sign. The strain energy is roughly what the even swelling would release, and hasn't been taken off.", "known_errors": "We found no sound measurement for this sort of guest and host, so these values are unchecked. In tests, a still finer mesh moved solution and binding energies by up to 0.07 eV (6%) in eight cases, harder datasets at 600 eV by up to 0.04 eV (1%) in six, and a self-consistent density moved five solution energies by up to 0.03 eV (1%). Seventeen metals' vacancies were within 3% of a second program's. The fine mesh's own correction can be 0.6 eV (20 to 60%), so the other methods, which borrow it, aren't wholly independent. The cell's size wasn't tested. Relaxation volumes come from the coarse mesh, and were up to 12% off for five interstitials, and probably about 20% for copper's vacancy, though one doubtful test gave 50%.", "host": {"name": "Pd₂Si", "structure": "Fe₂P type", "space_group": "P-62m (189)", "r²SCAN lattice constants, Å": [6.475, 6.475, 3.509], "r²SCAN bulk modulus, under a uniform stretch with no relaxation, GPa": 197, "supercell": "108 sites, about 11 Å or more from their images", "formation energy, eV per atom": {"r²SCAN": -0.69, "r²SCAN+rVV10": -0.7, "PBEsol": -0.76, "RPBE": -0.66}, "r²SCAN mean Bader charges, e": {"Pd": -0.39, "Si": 0.77}}, "forms": {"as an interstitial": {"solution energy, eV": {"from He gas": {"static": {"r²SCAN": 2.26, "r²SCAN+rVV10": 2.37, "PBEsol": 2.58, "RPBE": 2.26}, "with zero-point energies": {"r²SCAN": 2.34, "r²SCAN+rVV10": 2.45, "PBEsol": 2.65, "RPBE": 2.34}}}, "agreement": "r²SCAN, r²SCAN+rVV10, PBEsol and RPBE put the static solution energy from He gas from 2.26 to 2.58 eV, a spread of 14% of r²SCAN's value.", "log₁₀ of the solubility in this form": {"under He": {"100 °C": {"r²SCAN": -37.7, "r²SCAN+rVV10": -39.1, "PBEsol": -42.0, "RPBE": -37.6}, "400 °C": {"r²SCAN": -23.8, "r²SCAN+rVV10": -24.7, "PBEsol": -26.2, "RPBE": -23.8}, "800 °C": {"r²SCAN": -17.4, "r²SCAN+rVV10": -17.9, "PBEsol": -18.9, "RPBE": -17.4}}}, "r²SCAN's lowest form": {"form": "The guest lies 1.75 Å from the nearest site, which is one of Si. Sites with no atom of their own within 0.7 Å: Si (1.8 Å from the guest), Si (1.8 Å from the guest). An atom of Si (2.5 Å from the guest) lies off the sites, or shares one. An atom of Si (2.5 Å from the guest) lies off the sites, or shares one.", "guest's nearest atoms' distances, Å": {"Pd": [2.42, 2.42, 2.42, 2.94, 2.94, 2.94, 2.94, 2.94, 2.94], "Si": [2.52, 2.52]}, "guest's Bader charge, e": -0.09, "guest's Bader volume, Å³": 5.4, "quanta of the guest's vibrations, meV": [48, 48, 61], "relaxation volume, Å³": 12.7, "strain energy of the fixed cell, eV": 0.06, "atoms around the guest (x y z from it, Å)": "Pd -0.65 -2.33 0.00; Pd -1.69 1.73 0.00; Pd 2.34 0.60 0.00; Si 0.00 0.00 2.52; Si 0.00 0.00 -2.52; Pd -2.28 -0.41 1.81; Pd 1.49 -1.77 1.81; Pd 0.79 2.18 1.81; Pd -2.28 -0.41 -1.81; Pd 1.49 -1.77 -1.81; Pd 0.79 2.18 -1.81"}}, "at the Pd vacancy": {"site": "Pd has 2 kinds of site, and its lowest vacancy found is on the Wyckoff site 3g with or without the guest.", "lone vacancy's formation energy, eV": {"r²SCAN": 1.56, "r²SCAN+rVV10": 1.7, "PBEsol": 1.72, "RPBE": 1.45}, "solution energy, with the making of the vacancy, eV": {"from He gas": {"static": {"r²SCAN": 2.43, "r²SCAN+rVV10": 2.54, "PBEsol": 2.56, "RPBE": 2.42}, "with zero-point energies": {"r²SCAN": 2.51, "r²SCAN+rVV10": 2.62, "PBEsol": 2.64, "RPBE": 2.5}}}, "binding energy, eV": {"static": {"r²SCAN": 1.38, "r²SCAN+rVV10": 1.53, "PBEsol": 1.73, "RPBE": 1.29}, "with zero-point energies": {"r²SCAN": 1.38, "r²SCAN+rVV10": 1.53, "PBEsol": 1.73, "RPBE": 1.29}}, "agreement": "r²SCAN, r²SCAN+rVV10, PBEsol and RPBE put the static binding energy from 1.29 to 1.73 eV, a spread of 32% of r²SCAN's value.", "log₁₀ of the vacancies per host atom that would trap half of the guests": {"100 °C": {"r²SCAN": -19.3, "r²SCAN+rVV10": -21.3, "PBEsol": -24.1, "RPBE": -18.0}, "400 °C": {"r²SCAN": -11.0, "r²SCAN+rVV10": -12.1, "PBEsol": -13.6, "RPBE": -10.3}, "800 °C": {"r²SCAN": -7.1, "r²SCAN+rVV10": -7.8, "PBEsol": -8.8, "RPBE": -6.7}}, "in r²SCAN": {"form": "The guest is on a site of Pd, 0.13 Å from its centre.", "guest's nearest atoms' distances, Å": {"Si": [2.72, 2.73, 2.73, 2.73, 2.73], "Pd": [2.75, 2.75, 2.9, 2.9, 2.9, 2.9, 3.19, 3.19, 3.36, 3.36, 3.46, 3.46]}, "guest's Bader charge, e": -0.08, "guest's Bader volume, Å³": 6.1, "quanta of the guest's vibrations, meV": [47, 55, 56], "relaxation volume, Å³": 0.2, "strain energy of the fixed cell, eV": 0.0, "atoms around the guest (x y z from it, Å)": "Si -2.72 0.00 0.00; Si 0.57 1.91 1.87; Si 0.57 -1.91 1.87; Si 0.57 1.91 -1.87; Si 0.57 -1.91 -1.87; Pd 2.07 0.00 1.81; Pd 2.07 0.00 -1.81; Pd -1.82 1.48 1.71; Pd -1.82 -1.48 1.71; Pd -1.82 1.48 -1.71; Pd -1.82 -1.48 -1.71; Pd 2.36 2.15 0.00; Pd 2.36 -2.15 0.00; Pd -0.56 3.31 0.00; Pd -0.56 -3.31 0.00; Pd -0.15 0.00 -3.46; Pd -0.15 0.00 3.46"}}, "at the Si vacancy": {"site": "Si has 2 kinds of site, and its lowest vacancy found is on the Wyckoff site 2c with or without the guest.", "lone vacancy's formation energy, eV": {"r²SCAN": 2.32, "r²SCAN+rVV10": 2.52, "PBEsol": 2.95, "RPBE": 2.1}, "solution energy, with the making of the vacancy, eV": {"from He gas": {"static": {"r²SCAN": 3.56, "r²SCAN+rVV10": 3.77, "PBEsol": 4.23, "RPBE": 3.43}, "with zero-point energies": {"r²SCAN": 3.63, "r²SCAN+rVV10": 3.83, "PBEsol": 4.29, "RPBE": 3.49}}}, "binding energy, eV": {"static": {"r²SCAN": 1.01, "r²SCAN+rVV10": 1.11, "PBEsol": 1.3, "RPBE": 0.93}, "with zero-point energies": {"r²SCAN": 1.03, "r²SCAN+rVV10": 1.13, "PBEsol": 1.31, "RPBE": 0.94}}, "agreement": "r²SCAN, r²SCAN+rVV10, PBEsol and RPBE put the static binding energy from 0.93 to 1.30 eV, a spread of 37% of r²SCAN's value.", "log₁₀ of the vacancies per host atom that would trap half of the guests": {"100 °C": {"r²SCAN": -14.7, "r²SCAN+rVV10": -16.1, "PBEsol": -18.5, "RPBE": -13.5}, "400 °C": {"r²SCAN": -8.6, "r²SCAN+rVV10": -9.3, "PBEsol": -10.7, "RPBE": -7.9}, "800 °C": {"r²SCAN": -5.7, "r²SCAN+rVV10": -6.2, "PBEsol": -7.1, "RPBE": -5.3}}, "in r²SCAN": {"form": "The guest is on a site of Si, 0.0 Å from its centre.", "guest's nearest atoms' distances, Å": {"Pd": [2.46, 2.46, 2.46, 2.85, 2.85, 2.85, 2.85, 2.85, 2.85]}, "guest's Bader charge, e": -0.08, "guest's Bader volume, Å³": 5.9, "quanta of the guest's vibrations, meV": [33, 46, 46], "relaxation volume, Å³": 2.8, "strain energy of the fixed cell, eV": 0.0, "atoms around the guest (x y z from it, Å)": "Pd -2.41 -0.44 0.00; Pd 1.59 -1.87 0.00; Pd 0.82 2.31 0.00; Pd -0.69 -2.09 -1.81; Pd -1.46 1.64 -1.81; Pd 2.15 0.45 -1.81; Pd -0.69 -2.09 1.81; Pd -1.46 1.64 1.81; Pd 2.15 0.45 1.81; Si 0.00 0.00 -3.20; Si 0.00 0.00 3.20"}}}, "run_times": ["a perfect crystal, relaxed in r²SCAN in VASP, 4 runs (1 to 9 atoms): 72 to 520 s each on 32 vCPUs (AMD EPYC, Intel Xeon).", "a perfect crystal, relaxed in PBEsol in VASP, 3 runs (1 to 9 atoms): 35 to 534 s each on 32 vCPUs (AMD EPYC, Intel Xeon).", "a perfect crystal, relaxed in RPBE in VASP, 3 runs (1 to 9 atoms): 33 to 388 s each on 32 vCPUs (AMD EPYC, Intel Xeon).", "a perfect crystal, relaxed in r²SCAN+rVV10 in VASP, 3 runs (1 to 9 atoms): 38 to 1,070 s each on 32 vCPUs (AMD EPYC, Intel Xeon).", "a reference gas, relaxed in r²SCAN in VASP, with its vibrations (1 atoms): 48 s on 16 vCPUs (AMD EPYC).", "a reference gas, relaxed in PBEsol in VASP, with its vibrations (1 atoms): 33 s on 16 vCPUs (AMD EPYC).", "a reference gas, relaxed in RPBE in VASP, with its vibrations (1 atoms): 43 s on 16 vCPUs (AMD EPYC).", "a reference gas, relaxed in r²SCAN+rVV10 in VASP, with its vibrations (1 atoms): 65 s on 16 vCPUs (AMD EPYC).", "single points in r²SCAN and r²SCAN+rVV10 in VASP, with Bader charges by critic2, and r²SCAN's levels on the fine mesh, 8 runs (107 to 109 atoms): 1,413 to 6,024 s each on 32 vCPUs (AMD EPYC, Intel Xeon).", "a PBEsol single point in VASP, on the coarse mesh, 8 runs (107 to 109 atoms): 367 to 891 s each on 16 vCPUs (AMD EPYC, Intel Xeon).", "a RPBE single point in VASP, on the coarse mesh, 8 runs (107 to 109 atoms): 452 to 755 s each on 16 vCPUs (AMD EPYC, Intel Xeon).", "a search for forms and paths with the learned potential PET-MAD-S 1.6, which only proposes structures (109 atoms): 1,126 s on 8 vCPUs (AMD EPYC).", "a search for forms and paths with the learned potential PET-OMAD-S 1.0, which only proposes structures (109 atoms): 796 s on 8 vCPUs (Intel Xeon).", "the choice of the next runs, with any further paths from the learned potential PET-MAD-S 1.6, 8 runs: 1 to 4 s each on 4 vCPUs (AMD EPYC, Intel Xeon).", "a r²SCAN single point in VASP, to screen a proposed structure, 47 runs (107 to 109 atoms): 392 to 1,053 s each on 16 vCPUs (AMD EPYC, Intel Xeon).", "a r²SCAN relaxation in VASP, with the guest's force constants, 3 runs (108 to 109 atoms): 1,553 to 1,750 s each on 32 vCPUs (AMD EPYC).", "a r²SCAN search for a saddle in VASP, with the guest's force constants and a descent to its ends, 5 runs (109 atoms): 996 to 12,922 s each on 32 vCPUs (AMD EPYC).", "PBEsol single points in VASP, with and without spin, 4 runs (108 to 109 atoms): 1,211 to 1,520 s each on 16 vCPUs (AMD EPYC, Intel Xeon).", "a search for single sites' forms with the learned potential PET-MAD-S 1.6, which only proposes structures, 2 runs (107 atoms): 1,439 to 1,622 s each on 4 vCPUs (AMD EPYC).", "a search for single sites' forms with the learned potential PET-OMat-S 1.0, which only proposes structures, 2 runs (107 atoms): 1,088 to 1,209 s each on 4 vCPUs (AMD EPYC).", "a r²SCAN relaxation in VASP, 4 runs (107 atoms): 832 to 959 s each on 32 vCPUs (AMD EPYC, Intel Xeon).", "a search for the guest's forms at a vacancy with the learned potential PET-MAD-S 1.6, which only proposes structures, 4 runs (108 atoms): 275 to 647 s each on 8 vCPUs (AMD EPYC).", "a search for the guest's forms at a vacancy with the learned potential PET-OMAD-S 1.0, which only proposes structures, 2 runs (108 atoms): 217 to 218 s each on 8 vCPUs (AMD EPYC, Intel Xeon)."]}